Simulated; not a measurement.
{"material": "P-4m2 Si₃Ge(112) [diamond structure (110)] on F-43m ZnS(110)", "family": "junctions of semiconductors and insulators", "design": {"substrate": "ZnS", "film": "Si3Ge", "fit": 1}, "method": "One abrupt interface between two stoichiometric slabs in vacuum, at 0 K, with the film strained to the substrate. Indices are on the axes of each space group's standard setting. Each crystal was relaxed beforehand in r²SCAN+rVV10 in VASP. The learned potential PET-MAD ranked its faces and endings, and with D3 chose the arrangement, and but for magnetic metals and some other magnets set the film's thinning and inner displacements and each slab's far face, which DFT holds as they are. r²SCAN+rVV10 in our DFT code (PAW, 480 eV, dipole correction) relaxed up to 6 Å on each side of the interface, and the same atoms of each slab alone, for up to three pairs of endings. The values are those of the pair with the highest work of separation less the cost of its two cuts, which is the potential's less what the bare slabs gain in DFT. Band edges are those of the unstrained bulk crystals in HSE06, plus any spin–orbit shift from r²SCAN in VASP, lined up by the atoms' potentials in each slab's middle, and followed to the interface along any field there.", "check_against_measurements": {"summary": "The valence offsets were compared with published measurements on 103 pairs, whatever face was measured, and the conduction offsets on 40, many of them derived from measured gaps. They were 0.91 and 0.93 eV off (root mean square). Half of the valence offsets were within 0.38 eV, but 19 missed by over 1 eV, and the worst by 3.9 eV. Sorted afterwards, those with a face that is said to be made neutral by a partly filled plane, or with a warning of a field, did no better than predicting no change, and those with a gap of over 6 eV were about 1.2 eV off. The work and the dipole are unchecked. About a fifth of the library was added after this comparison: most of its magnets, ordered alloys and semimetals, every crystal of over 24 atoms, and those with Pr, Nd or a noble gas.", "properties": {"valence offset": {"bar": "missed, with a mean error in a change of 0.92 eV, against a bar of 0.35 and 1.76 for predicting no change", "least_change_taken_as_resolved": "0.95 eV"}, "conduction offset": {"bar": "missed, with a mean error in a change of 0.70 eV, against a bar of 0.35 and 1.42 for predicting no change", "least_change_taken_as_resolved": "0.95 eV"}}}, "known_limit": "Our DFT code often warns that a k-mesh, which is shifted off Γ, lacks the crystal's symmetry. For 107 bulk crystals with that warning, the HSE06 gaps were within 0.1 eV of VASP's. Its effect on the slabs is untested.", "warnings": ["Si₃Ge is a small ordered cell, which stands for a crystal whose mixed atoms are usually disordered. Its gap and band edges may differ from a random one's by a few tenths of an eV.", "Nothing tests how far the two crystals would react in time, or whether this interface could be grown. Other faces, endings or oxygen contents can give very different values."], "caution": "Some of these results are doubtful; see the notes after them.", "substrate": {"formula": "ZnS", "space_group": "F-43m", "lattice_lengths_A": [5.37, 5.37, 5.37], "face": "(110)", "cells_in_the_ending": 1, "outer_planes_before_relaxing": "ZnS, ZnS at 1.9 Å", "on_the_relaxed_bare_face": "each element's outermost atom lies at a depth of 0.0 Å for S and 0.6 Å for Zn", "hse06_gap_eV": 3.4, "r2scan_rvv10_gap_without_spin_orbit_coupling_eV": 2.7, "spin_orbit_coupling_included": true, "bare_ionisation_energy_eV": 6.79, "bare_electron_affinity_eV": 3.39}, "film": {"formula": "Si3Ge", "space_group": "P-4m2", "lattice_lengths_A": [3.868, 3.868, 5.496], "face": "(112)", "cells_in_the_ending": 1, "outer_planes_before_relaxing": "Si₃Ge, Si₃Ge at 2.0 Å", "on_the_relaxed_bare_face": "each element's outermost atom lies at a depth of 0.0 Å for Ge and 0.2 Å for Si", "note": "The lattice lengths are the unstrained crystal's, and the bare levels the strained film's.", "hse06_gap_eV": 0.82, "r2scan_rvv10_gap_without_spin_orbit_coupling_eV": 0.47, "spin_orbit_coupling_included": true, "bare_ionisation_energy_eV": 5.24, "bare_electron_affinity_eV": 4.41}, "fit": "1 cell of Si₃Ge(112) on 2 of ZnS(110), with [1-10] along [001], in 40.8 Å² and 92 atoms; the film is strained by −1.8% and −2.1% in the plane and +1.2% along its normal", "values": {"valence_offset_eV": 2.02, "conduction_offset_eV": -0.56, "work_of_separation_J_per_m2": 2.0, "shortest_distance_across_A": 2.25, "interface_dipole_eV": 0.47, "alignment": "straddling (type I), with the lower conduction edge in Si₃Ge and the higher valence edge in Si₃Ge"}, "standard_errors": {}, "definitions": {"valence_offset_eV": "The film's valence edge less the substrate's.", "conduction_offset_eV": "The film's conduction edge less the substrate's.", "work_of_separation_J_per_m2": "The energy to part the interface into two relaxed slabs, with the film still strained.", "shortest_distance_across_A": "The shortest distance between an atom of the substrate and one of the film.", "interface_dipole_eV": "How far joining raises the film's levels against the substrate's, from where a common vacuum level puts them."}, "search": ["the learned potential PET-MAD, with D3's dispersion, relaxed 32 placings, and has a work of separation of 1.99 J/m² for this one", "ZnS ends, before relaxing and in one cell of its face, in ZnS, ZnS at 1.9 Å", "Si₃Ge ends, before relaxing and in one cell of its face, in Si₃Ge, Si₃Ge at 2.0 Å", "Si₃Ge's indices are on its ordered cell's axes, and its (112) is the (110) face of its parent diamond structure", "the far face of Si₃Ge, away from the interface, is capped with hydrogen, which the count of atoms includes"], "other_endings": [], "bonding": "shortest distance across 2.25 Å (Si–S, the film's atom first); contacts within 1.17 times their covalent radii and 0.7 Å of both atoms' shortest: Si–S 4.9 per nm² at 2.25 Å, Si–Zn 2.5 per nm² at 2.34 Å, Ge–Zn 2.5 per nm² at 2.37 Å", "structure": {"cell_A": [[0.0, 5.37, 0.0], [-7.595, 0.0, 0.0], [0.0, 0.0, 56.0]], "symbols": "Zn S Zn S Zn S Zn S Zn S Zn S Zn S Zn S Zn S Zn S Zn S Zn S Zn S Zn S Zn S Zn S Zn S Zn S Zn S Zn S Si Ge Si Si Si Ge Si Si Si Ge Si Si Si Ge Si Si Si Ge Si Si Si Ge Si Si Si Ge Si Si Si Ge Si Si Si Ge Si Si Si Ge Si Si Si Ge Si Si Si Ge Si Si H H H H", "substrate_atoms": 40, "positions_from_the_learned_potential_A": [[-1.9, 3.07, 7.61], [-0.0, 4.12, 7.04], [-3.8, 5.37, 8.98], [-1.9, 1.34, 9.08], [-1.9, 2.7, 10.99], [-3.8, 4.05, 10.94], [-0.0, 5.37, 12.86], [-1.9, 1.34, 12.86], [-1.9, 2.69, 14.76], [-0.0, 4.03, 14.76], [-3.8, 0.0, 16.66], [-1.9, 1.34, 16.66], [-1.9, 2.69, 18.56], [-3.8, 4.03, 18.56], [-3.8, 0.01, 20.43], [-1.9, 1.35, 20.48], [-1.9, 2.71, 22.35], [-3.8, 4.04, 22.32], [-3.81, 5.24, 24.32], [-1.89, 1.29, 24.27], [-5.7, 3.07, 7.61], [-3.8, 4.12, 7.04], [-7.59, 5.37, 8.98], [-5.7, 1.34, 9.08], [-5.7, 2.7, 10.99], [-7.59, 4.05, 10.94], [-3.8, 5.37, 12.86], [-5.7, 1.34, 12.86], [-5.7, 2.69, 14.76], [-3.8, 4.03, 14.76], [0.0, 0.0, 16.66], [-5.7, 1.34, 16.66], [-5.7, 2.69, 18.56], [0.0, 4.03, 18.56], [-0.0, 0.01, 20.43], [-5.7, 1.35, 20.48], [-5.7, 2.71, 22.36], [-0.0, 4.04, 22.32], [-0.0, 5.19, 24.36], [-5.72, 1.29, 24.26], [-0.06, 4.99, 47.76], [-5.72, 0.94, 47.75], [-1.96, 0.95, 47.73], [-3.81, 4.93, 47.73], [-1.97, 2.28, 45.81], [-0.04, 3.64, 45.8], [-3.85, 3.64, 45.78], [-5.72, 2.26, 45.77], [-3.87, 4.96, 43.85], [-1.94, 0.94, 43.84], [-5.75, 0.96, 43.83], [-0.02, 4.95, 43.81], [-5.77, 2.28, 41.89], [-3.84, 3.63, 41.88], [-0.06, 3.64, 41.87], [-1.92, 2.25, 41.86], [-0.07, 4.96, 39.93], [-5.73, 0.94, 39.92], [-1.95, 0.95, 39.91], [-3.81, 4.94, 39.9], [-1.96, 2.28, 37.97], [-0.02, 3.63, 37.96], [-3.84, 3.64, 37.94], [-5.7, 2.25, 37.94], [-3.85, 4.96, 36.0], [-1.91, 0.94, 36.0], [-5.73, 0.95, 35.98], [-7.59, 4.94, 35.97], [-5.74, 2.28, 34.04], [-3.8, 3.63, 34.03], [-0.02, 3.64, 34.02], [-1.89, 2.25, 34.01], [-0.03, 4.96, 32.08], [-5.69, 0.94, 32.07], [-1.91, 0.95, 32.06], [-3.78, 4.94, 32.05], [-1.93, 2.26, 30.11], [-0.01, 3.63, 30.12], [-3.8, 3.63, 30.12], [-5.68, 2.26, 30.07], [-3.83, 4.94, 28.18], [-1.91, 0.94, 28.11], [-5.69, 0.95, 28.12], [-7.58, 4.95, 28.15], [-5.71, 2.36, 26.22], [-3.81, 3.74, 26.16], [-7.59, 3.72, 26.19], [-1.9, 2.4, 26.2], [-0.06, 4.07, 48.94], [-5.69, 1.89, 48.96], [-1.99, 1.84, 48.93], [-3.8, 4.03, 48.92]], "relaxed_positions_A": [[-1.9, 3.07, 7.61], [-0.0, 4.12, 7.04], [-3.8, 5.37, 8.98], [-1.9, 1.34, 9.08], [-1.9, 2.7, 10.99], [-3.8, 4.05, 10.94], [0.0, 5.37, 12.86], [-1.9, 1.34, 12.86], [-1.9, 2.69, 14.76], [0.0, 4.03, 14.76], [-3.8, 0.0, 16.66], [-1.9, 1.34, 16.66], [-1.9, 2.69, 18.56], [-3.8, 4.03, 18.56], [-3.8, 0.01, 20.44], [-1.9, 1.35, 20.47], [-1.9, 2.71, 22.36], [-3.8, 4.03, 22.32], [-3.81, 5.24, 24.32], [-1.89, 1.28, 24.26], [-5.7, 3.07, 7.61], [-3.8, 4.12, 7.04], [-7.59, 5.37, 8.98], [-5.7, 1.34, 9.08], [-5.7, 2.7, 10.99], [-7.59, 4.05, 10.94], [-3.8, 5.37, 12.86], [-5.7, 1.34, 12.86], [-5.7, 2.69, 14.76], [-3.8, 4.03, 14.76], [0.0, 0.0, 16.66], [-5.7, 1.34, 16.66], [-5.7, 2.69, 18.56], [0.0, 4.03, 18.56], [-0.0, 0.01, 20.44], [-5.7, 1.35, 20.47], [-5.7, 2.71, 22.37], [-0.0, 4.04, 22.32], [-0.0, 5.19, 24.36], [-5.72, 1.28, 24.25], [-0.06, 5.0, 47.77], [-5.71, 0.95, 47.76], [-1.95, 0.96, 47.74], [-3.81, 4.94, 47.74], [-1.96, 2.29, 45.82], [-0.03, 3.65, 45.81], [-3.84, 3.65, 45.79], [-5.71, 2.27, 45.79], [-3.87, 4.97, 43.86], [-1.93, 0.95, 43.85], [-5.74, 0.96, 43.84], [-0.01, 4.95, 43.82], [-5.77, 2.29, 41.9], [-3.84, 3.63, 41.89], [-0.05, 3.65, 41.88], [-1.92, 2.26, 41.87], [-0.06, 4.97, 39.94], [-5.73, 0.95, 39.93], [-1.94, 0.96, 39.92], [-3.81, 4.94, 39.91], [-1.95, 2.29, 37.98], [-0.02, 3.63, 37.97], [-3.83, 3.65, 37.96], [-5.7, 2.26, 37.95], [-3.84, 4.97, 36.01], [-1.91, 0.95, 36.01], [-5.72, 0.96, 35.99], [-7.59, 4.94, 35.99], [-5.73, 2.29, 34.05], [-3.8, 3.63, 34.04], [-0.02, 3.65, 34.03], [-1.88, 2.26, 34.02], [-0.03, 4.97, 32.09], [-5.69, 0.95, 32.08], [-1.91, 0.96, 32.07], [-3.77, 4.94, 32.06], [-1.92, 2.27, 30.11], [-0.01, 3.64, 30.13], [-3.8, 3.64, 30.12], [-5.68, 2.27, 30.09], [-3.82, 4.94, 28.19], [-1.91, 0.95, 28.12], [-5.7, 0.95, 28.13], [-7.58, 4.95, 28.16], [-5.71, 2.36, 26.23], [-3.81, 3.74, 26.16], [-7.59, 3.72, 26.18], [-1.89, 2.39, 26.21], [-0.06, 4.08, 48.95], [-5.68, 1.89, 48.97], [-1.98, 1.85, 48.94], [-3.8, 4.04, 48.93]], "largest_force_eV_per_A": 0.019}, "notes_on_the_results": {"warnings": ["Alone, the slab of Si₃Ge has states deep in its gap, as a face that isn't fully reconstructed does. Its bare levels, the dipole and the work may therefore be far from a real surface's, and so may the line-up where the crystals hardly bond."]}, "run_times": ["structure search with the learned potential PET-MAD and D3 (92 atoms): 184 s on 16 vCPUs (Intel Xeon).", "r²SCAN+rVV10 potentials and edges of a bulk crystal in our DFT code, 2 runs (2 to 4 atoms): 4 s each on 16 vCPUs (AMD EPYC).", "HSE06 band edges of a bulk crystal in our DFT code, 2 runs (2 to 4 atoms): 7 to 9 s each on 16 vCPUs (AMD EPYC, Intel Xeon).", "r²SCAN+rVV10 relaxation of a slab in our DFT code, 3 runs (40 to 92 atoms): 14 to 91 s each on 16 vCPUs (AMD EPYC).", "r²SCAN+rVV10 single point of a slab in our DFT code, 3 runs (40 to 92 atoms): 25 to 117 s each on 16 vCPUs (AMD EPYC, Intel Xeon)."]}